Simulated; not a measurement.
{"series": "Adsorption of the disubstituted silanes, SiH2X2, on Si(100)-(2×1), with one NH₂ and one H on each dimer, and every NH₂ on the same side of the row", "what_changes": "the group X", "about": "These values are gathered from the members' own records, and the series may have further members that aren't given here. A pair of members is compared in the methods that have both. The methods disagree on it if two put it in opposite orders, each by more than any stated margin, and it's otherwise too close to tell if one is within that margin. Signs are counted likewise. A percentage is null where the mean size is within the margin. Agreement between methods doesn't show that they're right.", "quantities": [{"quantity": "adsorption energy, in eV", "methods_and_checks": ["Plane-wave PAW DFT, with one adsorbate in a periodic slab's cell. A learned potential proposed the poses, r²SCAN+rVV10 relaxed the best, and the other functionals took its lowest structure, which they relaxed again on metals and left as it was elsewhere, so another form may be lower in them. Each value is for the lowest structure found in which the adsorbate stays whole, counted from the clean slab and the free adsorbate, and is negative for binding. A member that reacted in every start, or in effect in its lowest structure, is missing. Reactions weren't searched for and no barrier was calculated, so a member with no remark on a lower product may be only metastable too. Members can also differ in their cell, as each one's coverage shows, and unlike surfaces in their slab's thickness and in how fully they're ended."], "members": [{"member": "SiH2Cl2", "note": "0.8 per nm²; Si bonded to the surface's N at 2.11 Å; the search also met a lower product of a reaction, at -0.74 eV in r²SCAN+rVV10; its class is unchecked against measurements", "r²SCAN+rVV10": -0.48, "rev-vdW-DF2": -0.47, "RPBE-D3": -0.42, "HSE06-D3": -0.66, "ωB97M-V": -0.55}, {"member": "SiH2I2", "note": "0.8 per nm²; Si bonded to the surface's N at 2.06 Å, hydrogen-bonded; the search also met a lower product of a reaction, at -0.69 eV in r²SCAN+rVV10; its class is unchecked against measurements", "r²SCAN+rVV10": -0.57, "rev-vdW-DF2": -0.54, "RPBE-D3": -0.49, "HSE06-D3": -0.8, "ωB97M-V": -0.63}, {"member": "SiH2(NEt2)2", "note": "0.4 per nm²; no bond to the surface; its class is unchecked against measurements", "r²SCAN+rVV10": -0.65, "rev-vdW-DF2": -0.62, "RPBE-D3": -0.62, "HSE06-D3": -0.76, "ωB97M-V": -0.76}, {"member": "SiH2(NHtBu)2", "note": "0.4 per nm²; hydrogen-bonded; its class is unchecked against measurements", "r²SCAN+rVV10": -0.67, "rev-vdW-DF2": -0.66, "RPBE-D3": -0.67, "HSE06-D3": -0.77, "ωB97M-V": -0.73}], "agreement": {"margin": 0.05, "all methods": {"on_each_member's_sign": {"agree": 4, "disagree": 0}, "on_each_pair's_order": {"agree": 3, "disagree": 0, "too_close_to_tell": 3}}, "rev-vdW-DF2 against r²SCAN+rVV10": {"on_each_member's_sign": {"agree": 4, "disagree": 0}, "on_each_pair's_order": {"agree": 5, "disagree": 0, "too_close_to_tell": 1}, "mean_difference": 0.02, "mean_absolute_difference_as_percent_of_the_mean_size": 3.4, "mean_absolute_difference_in_changes_between_members_as_percent_of_their_mean_size": 12.3}, "RPBE-D3 against r²SCAN+rVV10": {"on_each_member's_sign": {"agree": 4, "disagree": 0}, "on_each_pair's_order": {"agree": 5, "disagree": 0, "too_close_to_tell": 1}, "mean_difference": 0.0425, "mean_absolute_difference_as_percent_of_the_mean_size": 7.2, "mean_absolute_difference_in_changes_between_members_as_percent_of_their_mean_size": 41.5}, "HSE06-D3 against r²SCAN+rVV10": {"on_each_member's_sign": {"agree": 4, "disagree": 0}, "on_each_pair's_order": {"agree": 3, "disagree": 0, "too_close_to_tell": 3}, "mean_difference": -0.155, "mean_absolute_difference_as_percent_of_the_mean_size": 26.2, "mean_absolute_difference_in_changes_between_members_as_percent_of_their_mean_size": 70.8}, "ωB97M-V against r²SCAN+rVV10": {"on_each_member's_sign": {"agree": 4, "disagree": 0}, "on_each_pair's_order": {"agree": 5, "disagree": 0, "too_close_to_tell": 1}, "mean_difference": -0.075, "mean_absolute_difference_as_percent_of_the_mean_size": 12.7, "mean_absolute_difference_in_changes_between_members_as_percent_of_their_mean_size": 24.6}}}]}